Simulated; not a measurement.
{"material": "amorphous Si₃₉Mg₃₇Sr₂₄ oxynitride with 21% N", "family": "silicate, aluminate and oxynitride glasses", "design": {"Al": 0, "Mg": 37, "Sr": 24, "La": 0, "Y": 0, "Sc": 0, "Ta": 0, "Ti": 0, "nitrogen": 21}, "nominal_atomic_percent": {"Si": 17.27, "Mg": 16.39, "Sr": 10.63, "O": 44.01, "N": 11.7}, "method": "One small cell of this glass, which a learned potential quenched from the melt. r²SCAN in the DFT code relaxed the atoms without spin, in a cell whose volume the potential had set, and HSE06 was run on the result. A gap lies between a cell's highest filled and lowest empty levels at Γ, so tail and defect states count. The formation energy is from the elements' crystals and O₂ and N₂ molecules, with no correction. The quench is many orders of magnitude faster than any real melt's, and the glass has no hydrogen or pores, so a deposited film may be denser or lighter. This composition may crystallise, unmix or lose nitrogen when it is really melted.", "check_against_measurements": "None of these values has been checked against measurements.", "atoms_in_the_cell": {"Mg": 13, "N": 8, "O": 35, "Si": 13, "Sr": 8}, "shows_crystalline_order": false, "formation_energy_ev_per_atom": -2.663, "r2scan_gap_ev": 3.097, "hse06_gap_ev": 3.931, "relaxation": {"converged": true, "steps": 7, "energy_change_ev": -0.093, "largest_force_left_ev_per_angstrom": 0.035}, "structure_from_the_learned_potential": {"cubic_cell_side_angstrom": 10.085, "positions_angstrom": {"Mg": [[8.687, 7.41, 3.928], [7.724, 8.135, 1.247], [8.276, 0.375, 8.979], [3.158, 8.024, 0.578], [9.799, 7.754, 9.173], [5.001, 5.184, 4.856], [7.162, 6.645, 6.698], [8.094, 4.388, 4.33], [4.389, 8.023, 6.681], [0.721, 9.372, 4.302], [5.34, 0.536, 7.92], [1.402, 7.488, 6.858], [3.02, 0.936, 2.684]], "N": [[8.941, 8.885, 7.659], [4.655, 5.636, 2.815], [1.565, 9.521, 6.983], [2.355, 2.064, 6.731], [1.171, 0.653, 1.683], [9.649, 0.524, 5.436], [4.687, 1.346, 1.643], [7.133, 0.697, 6.649]], "O": [[2.07, 6.093, 3.427], [6.952, 4.25, 2.787], [3.171, 6.968, 7.688], [6.475, 0.794, 9.593], [4.526, 2.378, 8.293], [9.774, 2.953, 2.398], [4.167, 9.965, 6.431], [4.418, 3.894, 6.139], [2.29, 2.828, 2.648], [0.567, 7.503, 5.089], [2.752, 4.34, 8.205], [7.176, 6.939, 2.72], [6.815, 5.276, 5.476], [6.15, 9.135, 1.427], [8.491, 2.92, 5.581], [8.953, 9.56, 0.508], [8.515, 4.029, 9.965], [9.817, 8.571, 2.699], [9.888, 1.225, 8.202], [1.078, 4.963, 5.757], [7.318, 5.52, 8.219], [4.197, 9.511, 9.689], [2.858, 6.059, 0.146], [6.288, 5.478, 0.614], [6.217, 8.291, 7.379], [8.591, 6.683, 0.195], [9.58, 5.606, 3.722], [3.461, 8.207, 2.525], [1.167, 8.414, 0.349], [7.356, 1.11, 3.919], [0.856, 6.239, 8.455], [4.134, 7.146, 4.91], [1.344, 3.061, 0.244], [7.606, 8.227, 5.321], [2.412, 0.388, 4.509]], "Si": [[3.513, 3.166, 7.252], [1.018, 2.35, 1.69], [8.127, 1.303, 5.323], [0.27, 9.368, 1.357], [7.674, 5.393, 9.774], [0.862, 5.984, 4.552], [2.473, 5.898, 8.672], [7.506, 9.111, 6.711], [10.052, 0.048, 7.033], [2.663, 0.482, 6.152], [6.265, 5.636, 2.298], [3.589, 6.83, 3.365], [5.326, 0.187, 0.602]], "Sr": [[0.211, 3.684, 8.042], [3.928, 3.773, 0.954], [6.616, 3.406, 7.19], [0.386, 5.282, 1.339], [7.491, 2.192, 1.723], [5.674, 9.378, 3.786], [2.208, 0.855, 9.233], [0.915, 2.713, 4.709]]}}, "structure_relaxed_by_dft": {"cubic_cell_side_angstrom": 10.085, "positions_angstrom": {"Mg": [[8.69, 7.424, 3.919], [7.711, 8.138, 1.225], [8.259, 0.356, 8.958], [3.164, 8.015, 0.581], [9.808, 7.768, 9.161], [4.988, 5.204, 4.878], [7.141, 6.636, 6.686], [8.09, 4.369, 4.297], [4.37, 8.046, 6.702], [0.754, 9.394, 4.243], [5.368, 0.523, 7.919], [1.397, 7.461, 6.848], [3.031, 0.958, 2.697]], "N": [[8.947, 8.858, 7.624], [4.675, 5.639, 2.836], [1.583, 9.497, 7.018], [2.346, 2.059, 6.774], [1.153, 0.657, 1.723], [9.679, 0.512, 5.424], [4.695, 1.341, 1.646], [7.15, 0.703, 6.631]], "O": [[2.077, 6.071, 3.423], [6.968, 4.249, 2.747], [3.172, 6.936, 7.679], [6.469, 0.791, 9.602], [4.558, 2.39, 8.279], [9.76, 2.97, 2.426], [4.172, 9.984, 6.455], [4.388, 3.922, 6.154], [2.268, 2.834, 2.668], [0.59, 7.53, 5.063], [2.747, 4.317, 8.249], [7.202, 6.932, 2.7], [6.82, 5.262, 5.454], [6.133, 9.127, 1.427], [8.503, 2.913, 5.555], [8.939, 9.57, 0.494], [8.518, 4.049, 9.97], [9.81, 8.558, 2.673], [9.875, 1.198, 8.192], [1.109, 5.021, 5.782], [7.309, 5.513, 8.204], [4.189, 9.519, 9.693], [2.86, 6.062, 0.151], [6.288, 5.501, 0.601], [6.221, 8.308, 7.383], [8.589, 6.692, 0.169], [9.586, 5.607, 3.746], [3.446, 8.203, 2.526], [1.168, 8.458, 0.319], [7.405, 1.077, 3.892], [0.863, 6.226, 8.465], [4.11, 7.154, 4.918], [1.304, 3.045, 0.265], [7.583, 8.214, 5.303], [2.436, 0.399, 4.532]], "Si": [[3.516, 3.161, 7.271], [0.995, 2.355, 1.724], [8.159, 1.293, 5.305], [0.253, 9.38, 1.345], [7.668, 5.405, 9.761], [0.874, 6.002, 4.551], [2.482, 5.883, 8.681], [7.507, 9.114, 6.684], [10.068, 0.019, 7.014], [2.662, 0.476, 6.181], [6.275, 5.64, 2.287], [3.589, 6.835, 3.368], [5.313, 0.183, 0.605]], "Sr": [[0.223, 3.638, 8.069], [3.91, 3.775, 1.021], [6.605, 3.412, 7.148], [0.318, 5.265, 1.355], [7.489, 2.157, 1.725], [5.67, 9.422, 3.775], [2.175, 0.837, 9.259], [0.95, 2.745, 4.738]]}}, "run_times": ["a learned potential's quench at 7 K/ps in LAMMPS, 4 melts to a run, 4 runs (395 to 404 atoms): 3,523 to 4,162 s each on 4 vCPUs (AMD EPYC).", "a learned potential's quench of 6 small cells in LAMMPS (81 atoms): 258 s on 4 vCPUs (AMD EPYC).", "r²SCAN relaxation, 6 runs (77 to 83 atoms): 19 to 67 s each on 16 vCPUs (AMD EPYC, Intel Xeon).", "r²SCAN single point, 6 runs (77 to 83 atoms): 6 to 13 s each on 16 vCPUs (AMD EPYC, Intel Xeon).", "HSE06 single point, 6 runs (77 to 83 atoms): 12 to 24 s each on 16 vCPUs (AMD EPYC)."]}